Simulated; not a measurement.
{"property": "cleavage with guests", "host": "TiN", "host_structure": "rock-salt", "plane": "(1 0 0)", "guest": "Co on Ti sites", "coverage": "2.79 per nm², which is 1 in 4 of the plane's own cells", "series": ["The cleavage of rock-salt TiN on (1 0 0), with guests on Ti sites, 1 in 4 cells", "The cleavage of rock-salt TiN on (1 0 0), with Co on Ti sites"], "definition": "The guests lie in an ordered sheet at the cut. The work of separation is the energy to part the crystal at a cut, per unit area, and so is the sum of the two new faces' energies. The rigid one moves the two sides apart with no atom relaxed, and the traction is its slope with the opening. The relaxed work's change for each guest is the guest's energy on the new face less that in the crystal, which is the segregation energy in Rice and Wang's theory of embrittlement. A negative one weakens the crystal. The number of guests is fixed, as in a fast fracture, and every cell is neutral. The relaxed work takes them from their lowest form in the crystal to their lowest on a face, and the rigid one parts the crystal as it has relaxed around them. The rigid values are those of one cut. The cut one layer further along, or one that leaves the guests on the other half, can be weaker. Other defects of the same atoms in the crystal, such as an interstitial guest beside a vacancy, weren't searched, and may be lower. The z axis is the plane's normal, so a slab's upper face is (1 0 0).", "method": "r²SCAN in VASP 6.6.1 (a patched build), on 48 sites that are 12.7 Å thick, in a cell of 5.98 × 5.98 Å, with about 12.5 Å of vacuum once they're apart. The learned potential PET-MAD ranked the plane's cuts, of which r²SCAN's lowest was taken, and searched the clean faces for a reconstruction in this cell. It then relaxed the guest from the faces' outermost Ti sites, and from each sort of Ti site in the crystal, in 23 relaxations. r²SCAN relaxed the lowest forms, and every value and structure here is DFT's. In the crystal the plane's lattice and the cell's lean were held, and its height relaxed on the coarser mesh, so the traction at no opening isn't quite zero. The guest started from 6 and 2 μB, which VASP spreads over all its valence electrons, so that its d shell gets under half. In the guest's relaxations, the host's own atoms were given moments only on a face whose clean form has some. Proposed forms in which a layer peels off were left out, since in a metastable crystal they begin another phase. So were clean faces on which the search's heat or hard shakes had put an atom on another element's site, or sunk one metal below another, which takes diffusion. The slab's middle, with 16 of its atoms, was held as in the crystal. The rest was relaxed on 16 k-points, and the energy is on 49 k-points, with Methfessel–Paxton smearing of 0.2 eV and, where its faces differ, a dipole correction. A relaxation had that only if the slab has a gap and its two vacuum levels differ by over 1 eV. The closed cell has the same points in the plane, and its cut was opened by lengthening its third vector, with fewer points along that as it opens, which can move the curve's tail by up to 3% of the work. All values are from plane waves to 600 eV and the PAW datasets Ti_sv_GW, N_GW_new and Co_sv_GW. Stresses were corrected for the basis's Pulay stress. Moments, parallel on each face, were tried on any d elements among the atoms that lose bonds, and then also on any C or N that loses about three or more. A magnetic state is given if it's over 4 meV lower, so where moments are just setting in, a traction can be too high by a few per cent of the peak. PBEsol, RPBE and r²SCAN+rVV10 repeated the key energies, and the traction at r²SCAN's peak, as single points on its structures, strained to their own lattices, but for r²SCAN+rVV10, which is on r²SCAN's. The other functionals had the starting moments of r²SCAN's magnetic states, and tried no others. Bader's charges are from critic2. Neighbours are listed out to 2.58 Å, or to 1.22 times the nearest one's distance if that is more, and gaps are those on the k-mesh. There is no spin–orbit coupling, zero-point motion or temperature.", "known_errors": "Values of this sort haven't been checked against measurements. In a few tests, a finer k-mesh, a thicker slab or single points in a second code, our DFT code, moved a guest's change in the relaxed work by about 0.01 eV, or under 1% of its cell's work. A harder search of 9 random cases moved none by over 0.01 eV. Those forms are included, but a face, or a guest on a site, may have a lower one too. The changes in the rigid work and the traction depend far more on the guest's form, and on how it lies to the cut: with N in AlN, two equally low forms give the first as 0.0 and −1.0 eV. ", "change_in_the_relaxed_work_eV_per_guest": {"r2SCAN": -0.16, "PBEsol": -0.16, "RPBE": -0.16, "r2SCAN+rVV10": -0.17}, "agreement_on_that_change": "The methods agree on the sign. They span 0.01 eV, or 6% of their mean size.", "change_in_the_relaxed_work_percent": {"r2SCAN": -2.4, "PBEsol": -2.4, "RPBE": -3.4, "r2SCAN+rVV10": -2.1}, "change_in_the_rigid_work_eV_per_guest": {"r2SCAN": -0.26, "PBEsol": -0.3, "RPBE": -0.29, "r2SCAN+rVV10": -0.25}, "change_in_the_peak_traction_percent": {"r2SCAN": -4.1, "PBEsol": -4.0, "RPBE": -4.8, "r2SCAN+rVV10": -3.8}, "agreement_on_the_traction's_change": "The methods agree on the sign. They span 1 percentage points, or 24% of their mean size.", "relaxed_work_of_separation_J_per_m2": {"with_guests": {"r2SCAN": 2.89, "PBEsol": 2.91, "RPBE": 1.974, "r2SCAN+rVV10": 3.5}, "clean": {"r2SCAN": 2.96, "PBEsol": 2.98, "RPBE": 2.04, "r2SCAN+rVV10": 3.58}}, "peak_traction_GPa": {"with_guests": {"r2SCAN": 30.7, "PBEsol": 32.2, "RPBE": 25.7, "r2SCAN+rVV10": 32.7}, "clean": {"r2SCAN": 32.0, "PBEsol": 33.5, "RPBE": 26.9, "r2SCAN+rVV10": 34.0}}, "cut": {"bonds_broken_in_the_cell": "8 Ti–N of 2.12 Å", "outermost_atoms": "4 Ti + 4 N on both faces", "gap_between_its_atomic_planes_ang": 2.12}, "perfect_crystal_r2SCAN": {"space_group": "Fm-3m (225)", "conventional_cell_to_which_the_indices_refer": {"a_ang": 4.231}, "atoms": [{"element": "Ti", "neighbours_ang": "6 N at 2.116", "bader_charge_e": 1.83}, {"element": "N", "neighbours_ang": "6 Ti at 2.116", "bader_charge_e": -1.83}]}, "guest_in_the_crystal_r2SCAN": {"distance_from_the_cut's_middle_ang": 1.05, "neighbours_ang": "4 N at 2.153, 2 N at 2.164", "bader_charge_e": 0.99, "moment_muB": 2.12, "expansion_along_the_normal_on_the_coarser_mesh_ang": 0.02, "that_on_the_finer_mesh_estimated_from_its_remaining_stress_ang": -0.01, "starts_on_the_coarser_mesh": [{"start": "one of the search's, from 6 μB on the guest", "ended": "as the one given"}, {"start": "one of the search's, from 2 μB on the guest", "energy_eV": 0.0}], "structure": {"cell_ang": [[5.984, 0.0, 0.0], [0.0, 5.984, 0.0], [0.0, 0.0, 12.71]], "atoms_ang": ["Ti 3.002 3.002 1.039", "N -1.496 1.496 1.045", "Ti 4.488 4.488 3.227", "N 0.000 2.992 3.172", "Ti 5.981 5.981 5.296", "N 1.496 4.488 5.296", "Ti 7.480 7.480 7.423", "N 2.992 5.985 7.420", "Ti 8.986 8.986 9.553", "N 4.488 7.480 9.547", "N 6.011 8.950 11.651", "Ti 3.002 5.974 1.039", "N -1.496 4.488 1.105", "Ti 4.488 7.480 3.154", "N 0.000 5.985 3.172", "Ti 5.981 8.979 5.296", "N 1.496 7.480 5.296", "Ti 7.480 10.472 7.438", "N 2.992 8.976 7.420", "Ti 8.986 11.959 9.553", "N 4.488 10.472 9.487", "Ti 10.472 13.464 11.651", "N 6.011 11.995 11.651", "Ti 5.974 3.002 1.039", "N 1.496 1.496 1.050", "Ti 7.480 4.488 3.154", "N 2.992 2.992 3.172", "Ti 8.979 5.981 5.296", "N 4.488 4.488 5.296", "Ti 10.472 7.480 7.438", "N 5.985 5.985 7.420", "Ti 11.959 8.986 9.553", "N 7.480 7.480 9.542", "Ti 13.464 10.472 11.651", "N 8.950 8.950 11.651", "Ti 5.974 5.974 1.039", "N 1.496 4.488 1.045", "Ti 7.480 7.480 3.169", "N 2.992 5.985 3.172", "Ti 8.979 8.979 5.296", "N 4.488 7.480 5.296", "Ti 10.472 10.472 7.365", "N 5.985 8.976 7.420", "Ti 11.959 11.959 9.553", "N 7.480 10.472 9.547", "Ti 13.464 13.464 11.651", "N 8.950 11.995 11.651", "Co 10.472 10.472 11.651"]}}, "guest_on_a_face_r2SCAN": {"face": "upper", "height_over_the_host's_outermost_atom_ang": -0.11, "neighbours_ang": "1 N at 2.076, 2 N at 2.174, 2 N at 2.207", "bader_charge_e": 0.94, "moment_muB": 2.04, "work_function_eV": {"upper_face": 3.06, "lower_face": 2.75}, "moment_muB_per_cell": 2.38, "starts_on_the_coarser_mesh": [{"start": "one of the search's, from 6 μB on the guest", "ended": "as the one given"}, {"start": "one of the search's, from 2 μB on the guest", "energy_eV": 0.01, "face": "upper", "height_over_the_host's_outermost_atom_ang": -0.11, "neighbours_ang": "1 N at 2.091, 2 N at 2.149, 2 N at 2.224", "moment_muB": 2.05}, {"start": "one of the search's, from 6 μB on the guest", "energy_eV": 0.0}], "structure": {"cell_ang": [[5.984, 0.0, 0.0], [0.0, 5.984, 0.0], [0.0, 0.0, 23.1]], "atoms_ang": ["Ti 2.992 2.991 6.368", "N -1.496 1.496 6.187", "Ti 4.489 4.488 8.410", "N 0.000 2.992 8.355", "Ti 5.985 5.984 10.481", "N 1.497 4.488 10.481", "Ti 7.481 7.480 12.597", "N 2.993 5.984 12.597", "Ti 9.008 9.007 14.719", "N 4.489 7.479 14.732", "N 6.036 8.920 16.843", "Ti 2.992 5.985 6.368", "N -1.496 4.488 6.221", "Ti 4.489 7.480 8.355", "N 0.000 5.984 8.355", "Ti 5.985 8.976 10.481", "N 1.497 7.480 10.481", "Ti 7.481 10.472 12.597", "N 2.993 8.976 12.597", "Ti 9.008 11.936 14.718", "N 4.489 10.472 14.653", "Ti 10.473 13.460 16.705", "N 6.035 12.014 16.839", "Ti 5.986 2.991 6.368", "N 1.497 1.496 6.216", "Ti 7.481 4.488 8.355", "N 2.993 2.992 8.355", "Ti 8.977 5.984 10.481", "N 4.489 4.488 10.481", "Ti 10.473 7.480 12.597", "N 5.985 5.984 12.597", "Ti 11.937 9.007 14.719", "N 7.481 7.481 14.736", "Ti 13.465 10.477 16.705", "N 8.925 8.920 16.843", "Ti 5.985 5.985 6.368", "N 1.497 4.488 6.187", "Ti 7.481 7.480 8.408", "N 2.993 5.984 8.355", "Ti 8.977 8.976 10.481", "N 4.489 7.480 10.481", "Ti 10.473 10.472 12.597", "N 5.985 8.976 12.597", "Ti 11.938 11.936 14.718", "N 7.481 10.472 14.732", "Ti 13.465 13.468 16.714", "N 8.926 12.014 16.839", "Co 10.473 10.443 16.729"]}}, "clean_slab_r2SCAN": {"work_function_eV": 2.76, "largest_move_from_the_crystal's_sites_ang": 0.13}, "rigid_opening_with_guests_r2SCAN": {"columns": ["opening_ang", "energy_J_per_m2", "traction_GPa", "largest_moment_muB"], "rows": ["0 | 0.0 | 0.47 | 2.12", "0.25 | 0.455 | 28.7 | 2.12", "0.38 | 0.846 | 30.7 | 2.12", "0.45 | 1.062 | 30.5 | 2.11", "0.65 | 1.637 | 26.5 | 2.08", "0.9 | 2.216 | 19.1 | 2.06", "1.4 | 2.888 | 8.35 | 2.02", "2.2 | 3.272 | 2.66 | 2.02", "apart | 3.527 | – | 2.02"]}, "rigid_opening_clean_r2SCAN": {"columns": ["opening_ang", "energy_J_per_m2", "traction_GPa"], "rows": ["0 | 0.0 | -0.44", "0.25 | 0.461 | 29.4", "0.38 | 0.867 | 32.0", "0.45 | 1.091 | 31.7", "0.65 | 1.693 | 27.5", "0.9 | 2.293 | 19.7", "1.4 | 2.967 | 8.1", "2.2 | 3.341 | 2.48", "apart | 3.642 | –"]}, "run_times": ["r²SCAN relaxation of the crystal, in VASP (2 atoms): 165 s on 16 vCPUs (AMD EPYC).", "a search of cuts and their faces on the learned potential PET-MAD (12 atoms): 107 s on 16 vCPUs (AMD EPYC).", "r²SCAN relaxation of a slab, in VASP (12 atoms): 545 s on 16 vCPUs (AMD EPYC).", "r²SCAN trial of moments, in VASP (12 atoms): 229 s on 16 vCPUs (AMD EPYC).", "r²SCAN relaxation of a slab, from a shake, in VASP (12 atoms): 554 s on 16 vCPUs (AMD EPYC).", "a search of faces in a wider cell on the learned potential PET-MAD (48 atoms): 321 s on 16 vCPUs (Intel Xeon).", "r²SCAN relaxation of a slab, in VASP, 11 runs (48 atoms): 872 to 16,973 s each on 32 vCPUs (AMD EPYC, Intel Xeon).", "r²SCAN trial of moments, in VASP (48 atoms): 2,913 s on 32 vCPUs (Intel Xeon).", "r²SCAN relaxation of a slab, from a shake, in VASP (48 atoms): 5,704 s on 32 vCPUs (AMD EPYC).", "a search of a guest's sites on the learned potential PET-MAD (48 atoms): 80 s on 16 vCPUs (AMD EPYC).", "r²SCAN single point of the closed cell, in VASP, 3 runs (48 atoms): 550 to 2,591 s each on 32 vCPUs (AMD EPYC, Intel Xeon).", "r²SCAN single point of a slab, in VASP, 4 runs (48 atoms): 1,246 to 6,740 s each on 32 vCPUs (AMD EPYC, Intel Xeon).", "r²SCAN single point of a partly opened cut, in VASP, 14 runs (48 atoms): 1,001 to 3,736 s each on 32 vCPUs (AMD EPYC, Intel Xeon).", "PBEsol relaxation of the crystal, in VASP (2 atoms): 27 s on 16 vCPUs (AMD EPYC).", "PBEsol single point of the closed cell, in VASP, 2 runs (48 atoms): 704 to 1,219 s each on 32 vCPUs (AMD EPYC, Intel Xeon).", "PBEsol single point of a slab, in VASP, 4 runs (48 atoms): 696 to 9,694 s each on 32 vCPUs (AMD EPYC).", "PBEsol single point of a partly opened cut, in VASP, 2 runs (48 atoms): 617 to 2,562 s each on 32 vCPUs (AMD EPYC, Intel Xeon).", "RPBE relaxation of the crystal, in VASP (2 atoms): 20 s on 16 vCPUs (AMD EPYC).", "RPBE single point of the closed cell, in VASP, 2 runs (48 atoms): 833 to 1,485 s each on 32 vCPUs (AMD EPYC, Intel Xeon).", "RPBE single point of a slab, in VASP, 4 runs (48 atoms): 942 to 4,180 s each on 32 vCPUs (AMD EPYC).", "RPBE single point of a partly opened cut, in VASP, 2 runs (48 atoms): 990 to 2,878 s each on 32 vCPUs (AMD EPYC).", "r²SCAN+rVV10 single point of the closed cell, in VASP, 2 runs (48 atoms): 923 to 1,902 s each on 32 vCPUs (AMD EPYC, Intel Xeon).", "r²SCAN+rVV10 single point of a slab, in VASP, 4 runs (48 atoms): 1,050 to 5,946 s each on 32 vCPUs (AMD EPYC, Intel Xeon).", "r²SCAN+rVV10 single point of a partly opened cut, in VASP, 2 runs (48 atoms): 1,867 to 2,120 s each on 32 vCPUs (AMD EPYC).", "r²SCAN relaxation of the crystal with its guest, in VASP, 2 runs (48 atoms): 5,141 to 14,728 s each on 32 vCPUs (AMD EPYC, Intel Xeon)."]}